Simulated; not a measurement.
{"material": "Fm-3m LiI(110) on I4₁/amd ZrSiO₄(100)", "family": "junctions of semiconductors and insulators", "design": {"substrate": "ZrSiO4", "film": "LiI", "fit": 1}, "method": "One abrupt interface between two stoichiometric slabs in vacuum, at 0 K, with the film strained to the substrate. Indices are on the axes of each space group's standard setting. Each crystal was relaxed beforehand in r²SCAN+rVV10 in VASP. The learned potential PET-MAD ranked its faces and endings, and with D3 chose the arrangement, and but for magnetic metals and some other magnets set the film's thinning and inner displacements and each slab's far face, which DFT holds as they are. r²SCAN+rVV10 in our DFT code (PAW, 480 eV, dipole correction) relaxed up to 6 Å on each side of the interface, and the same atoms of each slab alone, for up to three pairs of endings. The values are those of the pair with the highest work of separation less the cost of its two cuts, which is the potential's less what the bare slabs gain in DFT. Band edges are those of the unstrained bulk crystals in HSE06, plus any spin–orbit shift from r²SCAN in VASP, lined up by the atoms' potentials in each slab's middle, and followed to the interface along any field there.", "check_against_measurements": {"summary": "The valence offsets were compared with published measurements on 103 pairs, whatever face was measured, and the conduction offsets on 40, many of them derived from measured gaps. They were 0.91 and 0.93 eV off (root mean square). Half of the valence offsets were within 0.38 eV, but 19 missed by over 1 eV, and the worst by 3.9 eV. Sorted afterwards, those with a face that is said to be made neutral by a partly filled plane, or with a warning of a field, did no better than predicting no change, and those with a gap of over 6 eV were about 1.2 eV off. The work and the dipole are unchecked. About a fifth of the library was added after this comparison: most of its magnets, ordered alloys and semimetals, every crystal of over 24 atoms, and those with Pr, Nd or a noble gas.", "properties": {"valence offset": {"bar": "missed, with a mean error in a change of 0.92 eV, against a bar of 0.35 and 1.76 for predicting no change", "least_change_taken_as_resolved": "0.95 eV"}, "conduction offset": {"bar": "missed, with a mean error in a change of 0.70 eV, against a bar of 0.35 and 1.42 for predicting no change", "least_change_taken_as_resolved": "0.95 eV"}}}, "known_limit": "Our DFT code often warns that a k-mesh, which is shifted off Γ, lacks the crystal's symmetry. For 107 bulk crystals with that warning, the HSE06 gaps were within 0.1 eV of VASP's. Its effect on the slabs is untested.", "warnings": ["Nothing tests how far the two crystals would react in time, or whether this interface could be grown. Other faces, endings or oxygen contents can give very different values."], "substrate": {"formula": "ZrSiO4", "space_group": "I4_1/amd", "lattice_lengths_A": [6.605, 6.605, 5.99], "face": "(100)", "cells_in_the_ending": 1, "outer_planes_before_relaxing": "O₂, Zr₂Si₂O₄ at 1.2 Å, O₂ at 2.4 Å", "on_the_relaxed_bare_face": "each element's outermost atom lies at a depth of 0.0 Å for O, 1.1 Å for Si and 1.2 Å for Zr", "hse06_gap_eV": 6.49, "r2scan_rvv10_gap_without_spin_orbit_coupling_eV": 5.27, "spin_orbit_coupling_included": true, "bare_ionisation_energy_eV": 9.01, "bare_electron_affinity_eV": 2.52}, "film": {"formula": "LiI", "space_group": "Fm-3m", "lattice_lengths_A": [5.97, 5.97, 5.97], "face": "(110)", "cells_in_the_ending": 1, "outer_planes_before_relaxing": "LiI, LiI at 2.1 Å", "on_the_relaxed_bare_face": "each element's outermost atom lies at a depth of 0.0 Å for I and 0.5 Å for Li", "note": "The lattice lengths are the unstrained crystal's, and the bare levels the strained film's.", "hse06_gap_eV": 4.96, "r2scan_rvv10_gap_without_spin_orbit_coupling_eV": 4.96, "spin_orbit_coupling_included": true, "bare_ionisation_energy_eV": 6.41, "bare_electron_affinity_eV": 1.44}, "fit": "3 cells of LiI(110) on 2 of ZrSiO₄(100), with [001] along [001], in 79.1 Å² and 198 atoms; the film is strained by +4.3% and +0.3% in the plane and −0.9% along its normal", "values": {"valence_offset_eV": 2.62, "conduction_offset_eV": 1.09, "work_of_separation_J_per_m2": 0.97, "shortest_distance_across_A": 1.86, "interface_dipole_eV": 0.02, "alignment": "staggered (type II), with the lower conduction edge in ZrSiO₄ and the higher valence edge in LiI"}, "standard_errors": {}, "definitions": {"valence_offset_eV": "The film's valence edge less the substrate's.", "conduction_offset_eV": "The film's conduction edge less the substrate's.", "work_of_separation_J_per_m2": "The energy to part the interface into two relaxed slabs, with the film still strained.", "shortest_distance_across_A": "The shortest distance between an atom of the substrate and one of the film.", "interface_dipole_eV": "How far joining raises the film's levels against the substrate's, from where a common vacuum level puts them."}, "search": ["the learned potential PET-MAD, with D3's dispersion, relaxed 32 placings, and has a work of separation of 0.99 J/m² for this one", "ZrSiO₄ ends, before relaxing and in one cell of its face, in O₂, Zr₂Si₂O₄ at 1.2 Å, O₂ at 2.4 Å", "LiI ends, before relaxing and in one cell of its face, in LiI, LiI at 2.1 Å"], "other_endings": [], "bonding": "shortest distance across 1.86 Å (Li–O, the film's atom first); contacts within 1.17 times their covalent radii and 0.7 Å of both atoms' shortest: Li–O 5.1 per nm² at 1.86–1.99 Å, I–Zr 5.1 per nm² at 3.15–3.49 Å", "structure": {"cell_A": [[5.99, 0.0, 0.0], [0.0, 13.211, 0.0], [0.0, 0.0, 50.4]], "symbols": "O O Zr Zr Si Si O O O O O O O O Zr Zr Si Si O O O O O O O O Zr Zr Si Si O O O O O O O O Zr Zr Si Si O O O O O O O O Zr Zr Si Si O O O O O O O O Zr Zr Si Si O O O O O O O O Zr Zr Si Si O O O O O O O O Zr Zr Si Si O O O O O O O O Zr Zr Si Si O O O O O O O O Zr Zr Si Si O O O O O O O O Zr Zr Si Si O O O O O O O O Zr Zr Si Si O O O O O O Li I Li I Li I Li I Li I Li I Li I Li I Li I Li I Li I Li I Li I Li I Li I Li I Li I Li I Li I Li I Li I Li I Li I Li I Li I Li I Li I", "substrate_atoms": 144, "positions_from_the_learned_potential_A": [[4.75, 3.3, 6.6], [5.73, 13.21, 6.6], [1.43, 13.21, 7.82], [3.07, 3.3, 7.82], [5.96, 3.3, 7.66], [4.52, 13.21, 7.66], [1.11, 2.11, 7.64], [3.39, 1.19, 7.64], [1.11, 4.49, 7.64], [3.39, 5.41, 7.64], [5.5, 13.21, 9.0], [4.98, 3.3, 9.0], [1.9, 13.21, 9.85], [2.59, 3.3, 9.85], [4.51, 3.3, 11.07], [5.97, 13.21, 11.07], [2.99, 13.21, 11.07], [1.51, 3.3, 11.07], [4.06, 5.38, 11.08], [0.44, 4.52, 11.08], [4.06, 1.22, 11.07], [0.44, 2.08, 11.07], [2.57, 3.3, 12.29], [1.92, 0.0, 12.29], [4.92, 3.3, 13.16], [5.57, 0.0, 13.16], [1.5, 0.0, 14.37], [2.99, 3.3, 14.37], [0.0, 3.3, 14.37], [4.49, 0.0, 14.37], [1.07, 2.08, 14.37], [3.42, 1.22, 14.37], [1.07, 4.52, 14.37], [3.42, 5.39, 14.37], [5.57, 0.0, 15.59], [4.92, 3.3, 15.59], [1.92, 0.0, 16.46], [2.57, 3.3, 16.46], [4.49, 3.3, 17.68], [0.0, 0.0, 17.68], [2.99, 0.0, 17.68], [1.5, 3.3, 17.68], [4.07, 5.39, 17.68], [0.42, 4.52, 17.68], [4.07, 1.22, 17.68], [0.42, 2.08, 17.68], [2.57, 3.3, 18.89], [1.92, 0.0, 18.89], [4.92, 3.3, 19.76], [5.57, 0.0, 19.76], [1.5, 13.2, 20.96], [2.99, 3.31, 20.96], [5.99, 3.3, 20.97], [4.49, 13.21, 20.97], [1.06, 2.08, 20.99], [3.43, 1.22, 20.99], [1.06, 4.53, 20.97], [3.42, 5.39, 20.98], [5.59, 13.19, 22.19], [4.9, 3.33, 22.18], [1.94, 13.14, 23.03], [2.55, 3.37, 23.03], [4.45, 3.28, 24.21], [0.04, 0.02, 24.22], [2.98, 0.0, 24.29], [1.52, 3.3, 24.29], [4.07, 5.38, 24.26], [0.39, 4.48, 24.39], [4.08, 1.2, 24.16], [0.41, 2.1, 24.16], [2.63, 3.17, 25.45], [1.88, 6.57, 25.48], [4.75, 9.91, 6.6], [5.73, 6.6, 6.6], [1.43, 6.6, 7.82], [3.07, 9.91, 7.82], [5.96, 9.91, 7.66], [4.52, 6.6, 7.66], [1.11, 8.72, 7.64], [3.39, 7.79, 7.64], [1.11, 11.1, 7.64], [3.39, 12.02, 7.64], [5.5, 6.6, 9.0], [4.98, 9.91, 9.0], [1.9, 6.6, 9.85], [2.59, 9.91, 9.85], [4.51, 9.91, 11.07], [5.97, 6.61, 11.07], [2.99, 6.6, 11.07], [1.51, 9.91, 11.07], [4.06, 11.99, 11.08], [0.44, 11.13, 11.08], [4.06, 7.83, 11.07], [0.44, 8.69, 11.07], [2.57, 9.91, 12.29], [1.92, 6.61, 12.29], [4.92, 9.91, 13.16], [5.57, 6.61, 13.16], [1.5, 6.61, 14.37], [2.99, 9.91, 14.37], [0.0, 9.91, 14.37], [4.49, 6.61, 14.37], [1.07, 8.69, 14.37], [3.42, 7.82, 14.37], [1.07, 11.13, 14.37], [3.42, 11.99, 14.37], [5.57, 6.61, 15.59], [4.92, 9.91, 15.59], [1.92, 6.61, 16.46], [2.57, 9.91, 16.46], [4.49, 9.91, 17.68], [0.0, 6.61, 17.68], [2.99, 6.61, 17.68], [1.5, 9.91, 17.68], [4.07, 11.99, 17.68], [0.42, 11.13, 17.68], [4.07, 7.82, 17.68], [0.42, 8.69, 17.68], [2.57, 9.91, 18.89], [1.92, 6.61, 18.89], [4.92, 9.91, 19.76], [5.57, 6.61, 19.76], [1.5, 6.61, 20.97], [2.99, 9.91, 20.97], [5.98, 9.91, 20.99], [4.5, 6.61, 20.99], [1.06, 8.69, 20.99], [3.43, 7.83, 20.99], [1.07, 11.12, 20.98], [3.43, 11.99, 20.97], [5.58, 6.6, 22.21], [4.91, 9.92, 22.21], [1.93, 6.62, 23.06], [2.56, 9.9, 23.06], [4.46, 9.92, 24.29], [0.03, 6.59, 24.28], [2.98, 6.6, 24.32], [1.51, 9.91, 24.32], [4.1, 12.03, 24.39], [0.42, 11.13, 24.27], [4.09, 7.8, 24.35], [0.4, 8.71, 24.35], [2.62, 9.94, 25.48], [1.86, 0.13, 25.45], [2.25, 1.61, 43.34], [5.24, 1.61, 43.8], [5.25, 3.82, 41.97], [2.25, 3.81, 41.65], [2.25, 1.61, 39.48], [5.25, 1.6, 39.59], [5.24, 3.81, 37.54], [2.25, 3.81, 37.54], [2.25, 1.6, 35.45], [5.24, 1.6, 35.45], [5.24, 3.81, 33.35], [2.25, 3.81, 33.35], [2.25, 1.6, 31.14], [5.24, 1.61, 31.31], [5.26, 3.8, 29.2], [2.24, 3.83, 29.2], [2.25, 1.65, 26.65], [5.24, 1.6, 27.21], [2.25, 6.01, 43.34], [5.24, 6.02, 43.8], [5.25, 8.22, 41.97], [2.25, 8.22, 41.65], [2.25, 6.02, 39.48], [5.25, 6.01, 39.59], [5.24, 8.21, 37.54], [2.25, 8.21, 37.54], [2.25, 6.01, 35.45], [5.24, 6.01, 35.45], [5.24, 8.21, 33.35], [2.25, 8.21, 33.35], [2.25, 5.97, 31.22], [5.24, 6.0, 31.33], [5.24, 8.22, 29.25], [2.25, 8.22, 29.27], [2.13, 6.07, 27.24], [5.16, 6.11, 27.3], [2.25, 10.42, 43.34], [5.24, 10.42, 43.8], [5.25, 12.62, 41.97], [2.25, 12.62, 41.65], [2.25, 10.42, 39.48], [5.25, 10.41, 39.59], [5.24, 12.61, 37.54], [2.25, 12.61, 37.54], [2.25, 10.41, 35.45], [5.24, 10.41, 35.45], [5.24, 12.61, 33.35], [2.25, 12.61, 33.35], [2.25, 10.47, 31.22], [5.24, 10.42, 31.34], [5.25, 12.64, 29.19], [2.25, 12.6, 29.21], [2.36, 10.38, 27.26], [5.32, 10.34, 27.3]], "relaxed_positions_A": [[4.75, 3.3, 6.6], [5.73, 13.21, 6.6], [1.43, 13.21, 7.82], [3.07, 3.3, 7.82], [5.96, 3.3, 7.66], [4.52, 13.21, 7.66], [1.11, 2.11, 7.64], [3.39, 1.19, 7.64], [1.11, 4.49, 7.64], [3.39, 5.41, 7.64], [5.5, 13.21, 9.0], [4.98, 3.3, 9.0], [1.9, 13.21, 9.85], [2.59, 3.3, 9.85], [4.51, 3.3, 11.07], [5.97, 13.21, 11.07], [2.99, 13.21, 11.07], [1.51, 3.3, 11.07], [4.06, 5.38, 11.08], [0.44, 4.52, 11.08], [4.06, 1.22, 11.07], [0.44, 2.08, 11.07], [2.57, 3.3, 12.29], [1.92, 0.0, 12.29], [4.92, 3.3, 13.16], [5.57, 0.0, 13.16], [1.5, 0.0, 14.37], [2.99, 3.3, 14.37], [0.0, 3.3, 14.37], [4.49, 0.0, 14.37], [1.07, 2.08, 14.37], [3.42, 1.22, 14.37], [1.07, 4.52, 14.37], [3.42, 5.39, 14.37], [5.57, 0.0, 15.59], [4.92, 3.3, 15.59], [1.92, 0.0, 16.46], [2.57, 3.3, 16.46], [4.49, 3.3, 17.68], [0.0, 0.0, 17.68], [2.99, 0.0, 17.68], [1.5, 3.3, 17.68], [4.07, 5.39, 17.68], [0.42, 4.52, 17.68], [4.07, 1.22, 17.68], [0.42, 2.08, 17.68], [2.57, 3.3, 18.89], [1.92, 0.0, 18.89], [4.92, 3.3, 19.76], [5.57, 0.0, 19.76], [1.51, 13.2, 20.97], [2.99, 3.31, 20.97], [5.99, 3.3, 20.98], [4.49, 13.21, 20.98], [1.06, 2.08, 20.98], [3.43, 1.22, 20.99], [1.06, 4.52, 20.97], [3.42, 5.39, 20.97], [5.59, 13.19, 22.19], [4.9, 3.33, 22.18], [1.94, 13.13, 23.03], [2.55, 3.38, 23.03], [4.45, 3.28, 24.22], [0.04, 0.02, 24.23], [2.98, 0.01, 24.29], [1.51, 3.3, 24.29], [4.07, 5.38, 24.26], [0.39, 4.48, 24.39], [4.08, 1.2, 24.14], [0.41, 2.1, 24.14], [2.63, 3.16, 25.45], [1.87, 6.57, 25.49], [4.75, 9.91, 6.6], [5.73, 6.6, 6.6], [1.43, 6.6, 7.82], [3.07, 9.91, 7.82], [5.96, 9.91, 7.66], [4.52, 6.6, 7.66], [1.11, 8.72, 7.64], [3.39, 7.79, 7.64], [1.11, 11.1, 7.64], [3.39, 12.02, 7.64], [5.5, 6.6, 9.0], [4.98, 9.91, 9.0], [1.9, 6.6, 9.85], [2.59, 9.91, 9.85], [4.51, 9.91, 11.07], [5.97, 6.61, 11.07], [2.99, 6.6, 11.07], [1.51, 9.91, 11.07], [4.06, 11.99, 11.08], [0.44, 11.13, 11.08], [4.06, 7.83, 11.07], [0.44, 8.69, 11.07], [2.57, 9.91, 12.29], [1.92, 6.61, 12.29], [4.92, 9.91, 13.16], [5.57, 6.61, 13.16], [1.5, 6.61, 14.37], [2.99, 9.91, 14.37], [0.0, 9.91, 14.37], [4.49, 6.61, 14.37], [1.07, 8.69, 14.37], [3.42, 7.82, 14.37], [1.07, 11.13, 14.37], [3.42, 11.99, 14.37], [5.57, 6.61, 15.59], [4.92, 9.91, 15.59], [1.92, 6.61, 16.46], [2.57, 9.91, 16.46], [4.49, 9.91, 17.68], [0.0, 6.61, 17.68], [2.99, 6.61, 17.68], [1.5, 9.91, 17.68], [4.07, 11.99, 17.68], [0.42, 11.13, 17.68], [4.07, 7.82, 17.68], [0.42, 8.69, 17.68], [2.57, 9.91, 18.89], [1.92, 6.61, 18.89], [4.92, 9.91, 19.76], [5.57, 6.61, 19.76], [1.51, 6.61, 20.98], [2.99, 9.91, 20.98], [5.98, 9.91, 20.99], [4.5, 6.61, 20.99], [1.06, 8.69, 20.99], [3.43, 7.83, 20.99], [1.07, 11.12, 20.97], [3.43, 11.99, 20.97], [5.58, 6.6, 22.21], [4.9, 9.92, 22.21], [1.93, 6.62, 23.06], [2.56, 9.89, 23.06], [4.46, 9.91, 24.29], [0.03, 6.6, 24.29], [2.98, 6.6, 24.32], [1.51, 9.91, 24.33], [4.1, 12.03, 24.4], [0.42, 11.13, 24.27], [4.09, 7.8, 24.36], [0.4, 8.71, 24.35], [2.62, 9.94, 25.49], [1.86, 0.14, 25.45], [2.24, 1.62, 43.39], [5.24, 1.62, 43.86], [5.24, 3.83, 42.02], [2.25, 3.82, 41.7], [2.24, 1.62, 39.54], [5.24, 1.61, 39.64], [5.24, 3.81, 37.59], [2.25, 3.81, 37.59], [2.25, 1.61, 35.5], [5.24, 1.61, 35.5], [5.24, 3.81, 33.41], [2.25, 3.81, 33.41], [2.25, 1.61, 31.24], [5.24, 1.61, 31.31], [5.25, 3.82, 29.28], [2.23, 3.83, 29.19], [2.25, 1.65, 26.69], [5.24, 1.6, 27.17], [2.24, 6.02, 43.39], [5.24, 6.02, 43.86], [5.24, 8.23, 42.02], [2.25, 8.22, 41.7], [2.24, 6.02, 39.54], [5.24, 6.01, 39.64], [5.24, 8.22, 37.59], [2.25, 8.22, 37.59], [2.25, 6.02, 35.5], [5.24, 6.02, 35.5], [5.24, 8.22, 33.41], [2.25, 8.22, 33.41], [2.25, 5.96, 31.3], [5.24, 6.0, 31.34], [5.24, 8.22, 29.3], [2.25, 8.22, 29.28], [2.09, 6.11, 27.28], [5.14, 6.12, 27.29], [2.24, 10.43, 43.39], [5.24, 10.43, 43.86], [5.24, 12.63, 42.02], [2.25, 12.63, 41.7], [2.24, 10.43, 39.54], [5.24, 10.42, 39.64], [5.24, 12.62, 37.59], [2.25, 12.62, 37.59], [2.25, 10.42, 35.5], [5.24, 10.42, 35.5], [5.24, 12.62, 33.41], [2.25, 12.62, 33.41], [2.24, 10.48, 31.3], [5.24, 10.43, 31.34], [5.24, 12.62, 29.27], [2.26, 12.6, 29.2], [2.4, 10.35, 27.29], [5.34, 10.33, 27.29]], "largest_force_eV_per_A": 0.072}, "run_times": ["structure search with the learned potential PET-MAD and D3 (198 atoms): 763 s on 16 vCPUs (AMD EPYC).", "r²SCAN+rVV10 potentials and edges of a bulk crystal in our DFT code, 2 runs (2 to 12 atoms): 4 to 5 s each on 16 vCPUs (AMD EPYC).", "HSE06 band edges of a bulk crystal in our DFT code, 2 runs (2 to 12 atoms): 6 to 9 s each on 16 vCPUs (AMD EPYC).", "r²SCAN+rVV10 relaxation of a slab in our DFT code, 3 runs (54 to 198 atoms): 58 to 1,008 s each on 16 vCPUs (AMD EPYC, Intel Xeon).", "r²SCAN+rVV10 single point of a slab in our DFT code, 3 runs (54 to 198 atoms): 36 to 159 s each on 16 vCPUs (AMD EPYC, Intel Xeon)."]}